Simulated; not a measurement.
{"formula": "Y5AlBi2", "space_group": "Pnma", "property": "magnetic ground state among collinear orders", "method": {"name": "r²SCAN+rVV10", "program": "dft", "known_error": "On metals with no moment on V to Ni or in an f shell in our tests, it told rightly whether a magnet has a net moment or is an antiferromagnet in 4 of 7, gave moments to 7 of 18 that have no magnetic order, and made weak magnets' moments several times too large. Its competing phases and elements may have used any of our builds. Put on one zero, their energies agreed within 0.13 meV per atom in nine of ten, but about one magnetic run in fifty ended in another state."}, "notes": ["The moments are spins alone, and a site's is that within a sphere whose radius is about 0.4 of its atom's shortest bond.", "A label such as Y1 counts that element's sites, in the structure's order.", "The values with spin–orbit coupling rest on a further run, with no atom moved and the spins started along c. All the others leave it out.", "The polarisation is averaged over about 0.1 eV."], "caution": "Some of these results are doubtful; see the notes after them.", "structure": {"cell": {"a": 12.054, "b": 9.327, "c": 8.162}, "sites": [["Y", "4c", 0.001, 0.25, 0.034], ["Y", "4c", 0.22, 0.25, 0.3262], ["Y", "4c", 0.2963, 0.25, 0.8533], ["Y", "8d", 0.0661, 0.0525, 0.6822], ["Al", "4c", 0.4775, 0.25, 0.0955], ["Bi", "8d", 0.1735, 0.5078, 0.0639]], "relaxed_in": "r²SCAN+rVV10", "starting_structure": "a guess, made by putting other elements into another crystal's structure, and relaxing or resizing it with learned potentials"}, "values": {"magnetic_order": "ferromagnetic", "kind_of_order_is_decided_in_this_method": true, "net_moment_μB_per_formula_unit": 1.94, "magnetisation_T": 0.099, "site_moments_μB": {"Y1": 0.15, "Y2": 0.16, "Y3": 0.15, "Y4": 0.17, "Al": -0.07, "Bi": -0.03}, "spin_polarisation_at_fermi_level_percent": 28, "with_spin_orbit": {"sizes_of_spin_moments_μB": {"Y": 0.16}, "net_spin_moment_μB_per_formula_unit": 1.95}, "without_it_on_the_same_k_points": {"sizes_of_spin_moments_μB": {"Y": 0.16}, "net_spin_moment_μB_per_formula_unit": 1.93}, "list_of_orders": [{"order": "parallel spins", "energy_meV_per_magnetic_atom": 0}, {"order": "spins opposed in half of the Y2–Y2 pairs at 6.15 Å (0.2 μB on only half of the Y)", "energy_meV_per_magnetic_atom": 6.8}, {"order": "no moments", "energy_meV_per_magnetic_atom": 14.6}]}, "ground_state": {"method": "r²SCAN+rVV10", "program": "dft", "energy_above_hull_meV_per_atom": 1}, "notes_on_the_results": {"notes": ["By their coarse meshes of k-points, the list's energies can be several meV off.", "DFT often gives a metal weak moments that the real one lacks, so this one's may not be real.", "This is the lowest state found from 12 collinear starts. The list's distances and energies, per Y, are from rougher runs with fewer k-points, on the structure relaxed from parallel spins. With the two compared states relaxed and with the full k-points, the best other state lies 6.4 meV per Y higher."]}}